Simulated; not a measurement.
{"formula": "KBaAsS3", "space_group": "P2_1/c", "property": "band gap", "method": {"name": "HSE06, without phonons or spin–orbit coupling, but for the values that name the coupling", "program": "dft", "known_error": "In our tests on 150 semiconductors to which it gave 1 to 4 eV, HSE06 missed the measured gap by 0.3 eV on average, and was up to about 1 eV too narrow in ionic ones."}, "notes": ["HSE06's band edges were sought on its k-mesh, at points where the ground state's bands lie at or near their edges, and where its own levels pointed to a narrower gap. So a place that symmetry doesn't fix is usually taken from those bands, and is only rough.", "Coordinates of k are in the reciprocal axes of the conventional cell."], "structure": {"cell": {"a": 8.872, "b": 8.87, "c": 8.946, "beta": 107.76}, "sites": [["K", "4e", 0.0957, 0.0963, 0.207], ["Ba", "4e", 0.4223, 0.7179, 0.4663], ["As", "4e", 0.2537, 0.0374, 0.6416], ["S", "4e", 0.1482, 0.694, 0.1031], ["S", "4e", 0.2245, 0.0959, 0.8748], ["S", "4e", 0.4768, 0.012, 0.2777]], "relaxed_in": "r²SCAN+rVV10", "starting_structure": "a guess, made by putting other elements into another crystal's structure, and relaxing or resizing it with learned potentials"}, "values": {"band_gap_eV": 2.99, "gap_type": "indirect", "valence_top_at": "zone-boundary point k = (0.5, 0, 0)", "conduction_bottom_at": "near k = (0.2, 0, 0.13)", "least_direct_gap_eV": 3.05, "least_direct_gap_at": "near k = (0.3, 0.11, 0.17)", "band_gap_with_spin_orbit_eV": 2.99}, "ground_state": {"method": "r²SCAN+rVV10", "program": "dft", "energy_above_hull_meV_per_atom": 0, "band_gap_eV": 2.39, "magnetic_order": "none"}, "notes_on_the_results": {"notes": ["At their nearest, the two edges' k-points lie 0.21 Å⁻¹ apart.", "Spin–orbit coupling doesn't change the gap in r²SCAN on this structure, and so is taken not to change HSE06's."]}, "run_times": {"this_property": ["HSE06 single point with band energies (24 atoms, 20 k-points, bands at 8 k-points): 45 s on 32 vCPUs (Intel Xeon).", "r²SCAN single point (24 atoms, 16 k-points): 7 s on 4 vCPUs (AMD EPYC).", "r²SCAN single point (24 atoms, 72 k-points): 17 s on 16 vCPUs (Intel Xeon).", "r²SCAN single point with band energies, 3 runs (24 atoms, 16 k-points): from 9 s (bands at 40 k-points) to 17 s (bands at 70 k-points) on 16 vCPUs, summing to 41 s.", "r²SCAN+SOC single point with band energies (24 atoms, 16 k-points, with a search for the band edges over many further k-points): 49 s on 16 vCPUs (Intel Xeon).", "Together these used 53 vCPU-minutes.", "Of these, the runs added for a study of the band edges with spin–orbit coupling (methods run: r²SCAN, r²SCAN+SOC) used 29 vCPU-minutes.", "A calculation may also rest on runs that weren't added for it."]}}